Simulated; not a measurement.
{"series": "Adsorption of compounds of Al on bare monoclinic HfO₂(001)", "what_changes": "the ligands", "about": "These values are gathered from the members' own records, and the series may have further members that aren't given here. A pair of members is compared in the methods that have both. The methods disagree on it if two put it in opposite orders, each by more than any stated margin, and it's otherwise too close to tell if one is within that margin. Signs are counted likewise. A percentage is null where the mean size is within the margin. Agreement between methods doesn't show that they're right.", "quantities": [{"quantity": "adsorption energy, in eV", "methods_and_checks": ["Plane-wave PAW DFT, with one adsorbate in a periodic slab's cell. A learned potential proposed the poses, r²SCAN+rVV10 relaxed the best, and the other functionals took its lowest structure, which they relaxed again on metals and left as it was elsewhere, so another form may be lower in them. Each value is for the lowest structure found in which the adsorbate stays whole, counted from the clean slab and the free adsorbate, and is negative for binding. A member that reacted in every start, or in effect in its lowest structure, is missing. Reactions weren't searched for and no barrier was calculated, so a member with no remark on a lower product may be only metastable too. Members can also differ in their cell, as each one's coverage shows, and unlike surfaces in their slab's thickness and in how fully they're ended."], "members": [{"member": "AlCl3", "note": "0.9 per nm²; Cl bonded to the surface's Hf at 2.54 Å; counted from a metastable form of the clean slab; counted from the monomer, though its vapour can be largely dimers; the search also met a lower product of a reaction, at -5.08 eV in r²SCAN+rVV10; its class is unchecked against measurements", "r²SCAN+rVV10": -3.65, "rev-vdW-DF2": -3.08, "RPBE-D3": -2.55, "HSE06-D3": -3.84, "ωB97M-V": -3.74}, {"member": "AlMe2Cl", "note": "0.9 per nm²; Cl bonded to the surface's Hf at 2.46 Å, with 1 Hf–O bond of the slab opened; counted from a metastable form of the clean slab; counted from the monomer, though its vapour can be largely dimers; its class is unchecked against measurements", "r²SCAN+rVV10": -3.39, "rev-vdW-DF2": -2.9, "RPBE-D3": -2.68, "HSE06-D3": -3.56, "ωB97M-V": -3.39}, {"member": "AlMe3", "note": "0.9 per nm²; C bonded to the surface's Hf at 2.43 Å; counted from a metastable form of the clean slab; counted from the monomer, though its vapour can be largely dimers; the search also met a lower product of a reaction, at -3.77 eV in r²SCAN+rVV10; its class is unchecked against measurements", "r²SCAN+rVV10": -2.42, "rev-vdW-DF2": -1.98, "RPBE-D3": -1.86, "HSE06-D3": -2.51, "ωB97M-V": -2.43}, {"member": "AlMe2(OiPr)", "note": "0.9 per nm²; O bonded to the surface's Hf at 2.08 Å, with 1 Hf–O bond of the slab opened; counted from a metastable form of the clean slab; counted from the monomer, though its vapour can be largely dimers; the search also met a lower product of a reaction, at -4.70 eV in r²SCAN+rVV10; its class is unchecked against measurements", "r²SCAN+rVV10": -4.21, "rev-vdW-DF2": -3.58, "RPBE-D3": -3.4, "HSE06-D3": -4.36, "ωB97M-V": -4.27}, {"member": "AlEt3", "note": "0.9 per nm²; Al bonded to the surface's O at 1.79 Å; counted from a metastable form of the clean slab; counted from the monomer, though its vapour can be largely dimers; the search also met a lower product of a reaction, at -3.77 eV in r²SCAN+rVV10; its class is unchecked against measurements", "r²SCAN+rVV10": -2.74, "rev-vdW-DF2": -2.21, "RPBE-D3": -2.04, "HSE06-D3": -2.82, "ωB97M-V": -2.74}], "agreement": {"margin": 0.05, "all methods": {"on_each_member's_sign": {"agree": 5, "disagree": 0}, "on_each_pair's_order": {"agree": 9, "disagree": 1}}, "rev-vdW-DF2 against r²SCAN+rVV10": {"on_each_member's_sign": {"agree": 5, "disagree": 0}, "on_each_pair's_order": {"agree": 10, "disagree": 0}, "mean_difference": 0.532, "mean_absolute_difference_as_percent_of_the_mean_size": 16.2, "mean_absolute_difference_in_changes_between_members_as_percent_of_their_mean_size": 10.2}, "RPBE-D3 against r²SCAN+rVV10": {"on_each_member's_sign": {"agree": 5, "disagree": 0}, "on_each_pair's_order": {"agree": 9, "disagree": 1}, "mean_difference": 0.776, "mean_absolute_difference_as_percent_of_the_mean_size": 23.6, "mean_absolute_difference_in_changes_between_members_as_percent_of_their_mean_size": 26.5}, "HSE06-D3 against r²SCAN+rVV10": {"on_each_member's_sign": {"agree": 5, "disagree": 0}, "on_each_pair's_order": {"agree": 10, "disagree": 0}, "mean_difference": -0.136, "mean_absolute_difference_as_percent_of_the_mean_size": 4.1, "mean_absolute_difference_in_changes_between_members_as_percent_of_their_mean_size": 6.7}, "ωB97M-V against r²SCAN+rVV10": {"on_each_member's_sign": {"agree": 5, "disagree": 0}, "on_each_pair's_order": {"agree": 10, "disagree": 0}, "mean_difference": -0.032, "mean_absolute_difference_as_percent_of_the_mean_size": 1.0, "mean_absolute_difference_in_changes_between_members_as_percent_of_their_mean_size": 5.3}}}]}